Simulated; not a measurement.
{"formula": "LaCu3In2", "space_group": "Cmmm", "property": "orbital make-up of the electronic states", "method": {"name": "r²SCAN, with Löwdin's projections of the states", "program": "our DFT code", "known_error": "In our tests on 61 crystals, our DFT code and VASP agreed within 0.05 eV on a centre and 1 point on a share nine times in ten, but another choice of orbitals often changes a share by 10 to 60% of itself, and typically moves a centre by 0.1 eV, or by 0.3 for an early metal's d and 0.7 for a metal's p."}, "notes": ["Our DFT code projects the states on free atoms' orbitals, made orthogonal by Löwdin's method, and our own script averages over energy, so counts and shares are approximate.", "A shell's centre is the mean energy of the middle 80% of its filled states, over all its element's atoms, and its marks are the means around their 10% and 90% points. Its count includes its share of the bonds, so a formally empty shell has one too.", "Energies are from the Fermi level, and states are counted down to −12 eV, or −17 for La 5d, In 5s and In 5p. A shell may have gaps between its marks, so its centre is a mean and needn't be a level. Weight in a distant band can pull a mark far out, and the centre too.", "Densities of states are of both spins, and are converged to about 5%, except beside narrow peaks and in dips. Those at the Fermi level are averaged over about 0.1 eV, so beside a steep edge they take in its tail.", "The rest of the states lies in shells that aren't named, such as most elements' outer s, or in no orbital, as between the atoms. Most metals' empty p shells aren't projected on, so their neighbours' counts and shares take in part of that weight.", "The d shell of La is wide enough to take in part of the neighbours' states, so its weight in the filled states and at the Fermi level can be too high.", "The f shell of La is empty in the free atom, so its count is mixed in from other states, and its weight in the filled states and at the Fermi level depends much on the projection.", "These states are calculated without spin–orbit coupling, which would split In 5p."], "structure": {"cell": {"a": 5.826, "b": 9.167, "c": 4.327}, "sites": [["La", "2a", 0, 0, 0], ["Cu", "2c", 0.5, 0, 0.5], ["Cu", "4i", 0, 0.3587, 0], ["In", "4f", 0.25, 0.25, 0.5]], "relaxed_in": "r²SCAN", "starting_structure": "a guess, made by putting other elements into another crystal's structure, and relaxing or resizing it with learned potentials"}, "values": {"filled_shells": {"La 5d": {"electrons_per_atom": 2.3, "centre_eV": -2.05, "lower_mark_eV": -5.9, "upper_mark_eV": -0.3}, "La 4f": {"electrons_per_atom": 0.1, "centre_eV": -1.61, "lower_mark_eV": -4.2, "upper_mark_eV": -0.2}, "Cu 3d": {"electrons_per_atom": 9.7, "centre_eV": -2.99, "lower_mark_eV": -3.9, "upper_mark_eV": -2.1}, "In 5s": {"electrons_per_atom": 1.1, "centre_eV": -5.95, "lower_mark_eV": -8.3, "upper_mark_eV": -1.8}, "In 5p": {"electrons_per_atom": 2.4, "centre_eV": -2.79, "lower_mark_eV": -6.6, "upper_mark_eV": -0.4}}, "states_at_the_fermi_level_per_eV_per_atom": 0.43, "mean_states_per_eV_per_atom_in_ranges_from_the_fermi_level": {"−1.5 to 0 eV": 0.56, "−0.3 to 0 eV": 0.48, "0 to 0.3 eV": 0.4, "0 to 1.5 eV": 0.36}, "shares_at_the_fermi_level_percent": {"In 5p": 36, "La 5d": 31, "Cu 3d": 12, "La 4f": 4, "In 5s": 3, "the rest": 15}, "states_at_the_fermi_level_per_eV_per_atom_of_its_element": {"La 5d": 0.78, "La 4f": 0.093, "Cu 3d": 0.1, "In 5s": 0.032, "In 5p": 0.47}}, "ground_state": {"method": "r²SCAN", "program": "our DFT code", "energy_above_hull_meV_per_atom": 28, "magnetic_order": "none"}, "notes_on_the_results": {"notes": ["Within 1.5 eV of the Fermi level the density of states, per eV and atom and averaged over about 0.1 eV, is highest (0.63) at −1.20 eV. Within 1.5 eV of the Fermi level it is lowest (0.27) at +0.90 eV."]}, "run_times": {"this_property": ["Our DFT code, r²SCAN single point with density of states (6 atoms, 392 k-points, 2,940-point k-mesh for the density of states): 13 s on 16 vCPUs (AMD EPYC)."]}}